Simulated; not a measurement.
{"formula": "Y9Mg5Ni4", "space_group": "P4/mmm", "property": "Bader charges", "method": {"name": "r²SCAN, with Bader's analysis of the density", "program": "our DFT code", "known_error": "In our tests on over 100 crystals, our DFT code's and VASP's mean charges of an element differed by 0.01 e in the median, and by about 0.3 e at most, in perchlorates, where our DFT code's match a calculation with all the electrons."}, "notes": ["Sites are numbered by element in the order of the structure's list, and are given only where an element's atoms differ by 0.05 e or more.", "A Bader charge is not an oxidation state: in a salt it's usually smaller, and in an alloy it also counts how the atoms share the space.", "Our own script averages the atoms' charges, and gives any maximum of the density on a bond between two like atoms of a non-metal or metalloid to those atoms.", "Electrons between the atoms, as in an electride, count as an atom's unless the density has a maximum there."], "structure": {"cell": {"a": 10.934, "c": 3.652}, "sites": [["Y", "1a", 0, 0, 0], ["Y", "4k", 0.3221, 0.3221, 0.5], ["Y", "4m", 0.2756, 0, 0.5], ["Mg", "1c", 0.5, 0.5, 0], ["Mg", "4n", 0.1428, 0.5, 0], ["Ni", "4j", 0.1895, 0.1895, 0]], "relaxed_in": "r²SCAN", "starting_structure": "a guess, made by putting other elements into another crystal's structure, and relaxing or resizing it with learned potentials"}, "values": {"mean_charges_e": {"Y": 1.24, "Mg": -0.3, "Ni": -2.42}, "charges_of_unlike_sites_e": {"Y1": 1.02, "Y2": 1.14, "Y3": 1.4, "Mg1": -0.91, "Mg2": -0.15}, "mean_basin_volumes_Å3": {"Y": 20.1, "Mg": 25.8, "Ni": 31.6}}, "ground_state": {"method": "r²SCAN", "program": "our DFT code", "energy_above_hull_meV_per_atom": 1, "magnetic_order": "none"}, "run_times": {"this_property": ["Our DFT code, r²SCAN single point with Bader charges (18 atoms, 224 k-points): 25 s on 16 vCPUs (AMD EPYC)."]}}